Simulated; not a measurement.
{"formula": "TlBeB3O6", "space_group": "Pna2_1", "property": "orbital make-up of the electronic states", "method": {"name": "r²SCAN, with Löwdin's projections of the states", "program": "our DFT code", "known_error": "In our tests on 61 crystals, our DFT code and VASP agreed within 0.05 eV on a centre and 1 point on a share nine times in ten, but another choice of orbitals often changes a share by 10 to 60% of itself, and typically moves a centre by 0.1 eV, or by 0.3 for an early metal's d and 0.7 for a metal's p."}, "notes": ["Our DFT code projects the states on free atoms' orbitals, made orthogonal by Löwdin's method, and our own script averages over energy, so counts and shares are approximate.", "A shell's centre is the mean energy of the middle 80% of its filled states, over all its element's atoms, and its marks are the means around their 10% and 90% points. Its count includes its share of the bonds, so a formally empty shell has one too.", "What a shell has below the lowest energy that is counted, as in the 2s bands of N, O and F, is left out, so its count can be short.", "Energies are from the valence-band top, and states are counted down to −12 eV, or −17 for Tl 6s. A shell may have gaps between its marks, so its centre is a mean and needn't be a level. Weight in a distant band can pull a mark far out, and the centre too.", "The shares of the highest filled and the lowest empty state are means over any states that are degenerate with them. Those within 0.3 eV can differ, since a flatter band nearby can outweigh that state.", "The rest of the states lies in shells that aren't named, such as most elements' outer s, or in no orbital, as between the atoms.", "These states are calculated without spin–orbit coupling, which would split Tl 6p.", "The remaining notes are on the crystal's structure and ground state.", "The gap in r²SCAN is typically 20 to 30% too narrow, by our tests.", "With spin–orbit coupling a gap in r²SCAN is usually too narrow, so it needn't be nearer the real one than the gap without."], "structure": {"cell": {"a": 9.88, "b": 12.314, "c": 4.373}, "sites": [["Tl", "4a", 0.1386, 0.0749, 0], ["Be", "4a", 0.0879, 0.5331, 0.1082], ["B", "4a", 0.0591, 0.3333, 0.2865], ["B", "4a", 0.1028, 0.7402, 0.1544], ["B", "4a", 0.24, 0.3757, 0.9261], ["O", "4a", -0.0049, 0.2476, 0.4263], ["O", "4a", 0.0297, 0.4387, 0.3469], ["O", "4a", 0.1305, 0.6436, 0.2772], ["O", "4a", 0.1601, 0.8384, 0.2338], ["O", "4a", 0.1601, 0.3016, 0.0847], ["O", "4a", 0.2203, 0.4827, 0.9508]], "relaxed_in": "r²SCAN", "starting_structure": "a guess, made by putting other elements into another crystal's structure, and relaxing or resizing it with learned potentials"}, "values": {"filled_shells": {"Tl 6s": {"electrons_per_atom": 1.8, "centre_eV": -2.27, "lower_mark_eV": -4.9, "upper_mark_eV": -0.2}, "Tl 6p": {"electrons_per_atom": 0.5, "centre_eV": -2.38, "lower_mark_eV": -5.4, "upper_mark_eV": -0.5}, "B 2p": {"electrons_per_atom": 1.1, "centre_eV": -5.28, "lower_mark_eV": -8.3, "upper_mark_eV": -2.8}, "O 2p": {"electrons_per_atom": 4.9, "centre_eV": -3.55, "lower_mark_eV": -7.5, "upper_mark_eV": -1.2}}, "shares_within_0.3_eV_of_the_valence_band_top_percent": {"O 2p": 54, "Tl 6s": 39, "Tl 6p": 3, "B 2p": 1, "the rest": 3}, "shares_within_0.3_eV_of_the_conduction_band_bottom_percent": {"Tl 6p": 80, "O 2p": 8, "Tl 6s": 2, "B 2p": 2, "the rest": 8}, "shares_of_the_highest_filled_state_percent": {"O 2p": 57, "Tl 6s": 37, "Tl 6p": 1, "B 2p": 1, "the rest": 3}, "shares_of_the_lowest_empty_state_percent": {"Tl 6p": 82, "O 2p": 7, "Tl 6s": 3, "B 2p": 1, "the rest": 7}}, "ground_state": {"method": "r²SCAN", "program": "our DFT code", "energy_above_hull_meV_per_atom": 0, "magnetic_order": "none"}, "run_times": {"this_property": ["Our DFT code, r²SCAN single point with density of states (44 atoms, 54 k-points, 390-point k-mesh for the density of states): 3.7 min on 16 vCPUs (Intel Xeon)."]}}